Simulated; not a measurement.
{"series": "Paramagnetic pairs with N on a site of C in 4H-SiC, at the charge 0", "what_changes": "its partner (a small v is a vacancy)", "about": "These values are gathered from the members' own records, and the series may have further members that aren't given here. A pair of members is compared in the methods that have both. The methods disagree on it if two put it in opposite orders, each by more than any stated margin, and it's otherwise too close to tell if one is within that margin. Signs are counted likewise. A percentage is null where the mean size is within the margin. Agreement between methods doesn't show that they're right.", "quantities": [{"quantity": "the principal hyperfine coupling of ¹³C, for the shell and along the axis where it's largest in HSE06, in MHz", "methods_and_checks": ["These are calculated by DFT in VASP, in HSE06, a dielectric-dependent PBE0, r²SCAN and PBEsol, all at HSE06's static structure, with no spin–orbit coupling. Even in the hybrids, a small isotropic part can be off by tens of per cent or more for that reason, as each record's tests on radicals show. Each cell has one k-point. For the same spin density a coupling goes as 1/S. Against measured couplings, HSE06's median error in size was 7% for nuclei other than transition-metal guests' own, which passed our check, and 39% for those, which missed it: d³ and d⁵ ions were too small, and the d⁷ and d⁸ ions of Co, Ni and Cu too large."], "members": [{"member": "Be_Si, S = 1/2", "note": "on the hexagonal site of C and the hexagonal site of Si", "HSE06": 158.0, "DD-PBE0": 142.0, "r²SCAN": 184.0, "PBEsol": 105.0}, {"member": "C_Si, S = 1/2", "note": "on the hexagonal site of C and the quasi-cubic site of Si", "HSE06": 233.0, "DD-PBE0": 214.0, "r²SCAN": 297.0, "PBEsol": 166.0}, {"member": "Mg_Si, S = 1/2", "note": "on the hexagonal site of C and the quasi-cubic site of Si", "HSE06": 149.0, "DD-PBE0": 131.0, "r²SCAN": 172.0, "PBEsol": 93.5}, {"member": "O_C, S = 1/2", "note": "on the hexagonal site of C and the quasi-cubic site of C; never the lowest charge", "HSE06": 20.6, "DD-PBE0": 19.3, "r²SCAN": 24.0, "PBEsol": 15.6}, {"member": "O_i, S = 1/2", "note": "on the quasi-cubic site of C; never the lowest charge. In PBEsol this coupling differs between the one k-point and a mesh by 15% of the larger.", "HSE06": 35.2, "DD-PBE0": 32.8, "r²SCAN": 38.6, "PBEsol": 25.8}, {"member": "S_C, S = 1/2", "note": "on the hexagonal site of C and the quasi-cubic site of C; its spin is spread widely. In PBEsol this coupling differs between the one k-point and a mesh by 39% of the larger.", "HSE06": 48.9, "DD-PBE0": 49.5, "r²SCAN": 51.6, "PBEsol": 50.7}, {"member": "Si_C, S = 1/2", "note": "on the hexagonal site of C and the quasi-cubic site of C; never the lowest charge", "HSE06": 30.1, "DD-PBE0": 27.7, "r²SCAN": 34.9, "PBEsol": 21.5}, {"member": "Ti_Si, S = 1/2", "note": "on the hexagonal site of C and the quasi-cubic site of Si; the PAW file's error in its metal's a is large", "HSE06": -17.1, "DD-PBE0": -16.4, "r²SCAN": -14.8, "PBEsol": -13.6}, {"member": "v_C, S = 1/2", "note": "on the hexagonal site of C and the quasi-cubic site of C", "HSE06": 44.7, "DD-PBE0": 43.3, "r²SCAN": 47.9, "PBEsol": 40.5}, {"member": "v_Si, S = 3/2", "note": "on the hexagonal site of C and the quasi-cubic site of Si; another state is lower", "HSE06": 77.8, "DD-PBE0": 74.3, "r²SCAN": 95.4, "PBEsol": 64.7}], "agreement": {"margin": 1.0, "all methods": {"on_each_member's_sign": {"agree": 10, "disagree": 0}, "on_each_pair's_order": {"agree": 45, "disagree": 0}}, "DD-PBE0 against HSE06": {"on_each_member's_sign": {"agree": 10, "disagree": 0}, "on_each_pair's_order": {"agree": 45, "disagree": 0}, "mean_difference": -6.27, "mean_absolute_difference_as_percent_of_the_mean_size": 8.0, "mean_absolute_difference_in_changes_between_members_as_percent_of_their_mean_size": 9.8}, "r²SCAN against HSE06": {"on_each_member's_sign": {"agree": 10, "disagree": 0}, "on_each_pair's_order": {"agree": 45, "disagree": 0}, "mean_difference": 15.0, "mean_absolute_difference_as_percent_of_the_mean_size": 18.5, "mean_absolute_difference_in_changes_between_members_as_percent_of_their_mean_size": 21.9}, "PBEsol against HSE06": {"on_each_member's_sign": {"agree": 10, "disagree": 0}, "on_each_pair's_order": {"agree": 45, "disagree": 0}, "mean_difference": -21.1, "mean_absolute_difference_as_percent_of_the_mean_size": 27.1, "mean_absolute_difference_in_changes_between_members_as_percent_of_their_mean_size": 33.1}}}, {"quantity": "the principal hyperfine coupling of ²⁹Si, for the shell and along the axis where it's largest in HSE06, in MHz", "methods_and_checks": ["These are calculated by DFT in VASP, in HSE06, a dielectric-dependent PBE0, r²SCAN and PBEsol, all at HSE06's static structure, with no spin–orbit coupling. Even in the hybrids, a small isotropic part can be off by tens of per cent or more for that reason, as each record's tests on radicals show. Each cell has one k-point. For the same spin density a coupling goes as 1/S. Against measured couplings, HSE06's median error in size was 7% for nuclei other than transition-metal guests' own, which passed our check, and 39% for those, which missed it: d³ and d⁵ ions were too small, and the d⁷ and d⁸ ions of Co, Ni and Cu too large."], "members": [{"member": "Be_Si, S = 1/2", "note": "on the hexagonal site of C and the hexagonal site of Si", "HSE06": 27.6, "DD-PBE0": 24.1, "r²SCAN": 25.5, "PBEsol": 16.0}, {"member": "C_Si, S = 1/2", "note": "on the hexagonal site of C and the quasi-cubic site of Si", "HSE06": -76.5, "DD-PBE0": -75.2, "r²SCAN": -80.0, "PBEsol": -71.2}, {"member": "Mg_Si, S = 1/2", "note": "on the hexagonal site of C and the quasi-cubic site of Si", "HSE06": 30.3, "DD-PBE0": 26.3, "r²SCAN": 27.4, "PBEsol": 17.8}, {"member": "O_C, S = 1/2", "note": "on the hexagonal site of C and the quasi-cubic site of C; never the lowest charge", "HSE06": -798.0, "DD-PBE0": -756.0, "r²SCAN": -837.0, "PBEsol": -651.0}, {"member": "O_i, S = 1/2", "note": "on the quasi-cubic site of C; never the lowest charge", "HSE06": -335.0, "DD-PBE0": -321.0, "r²SCAN": -337.0, "PBEsol": -293.0}, {"member": "S_C, S = 1/2", "note": "on the hexagonal site of C and the quasi-cubic site of C; its spin is spread widely. In PBEsol this coupling differs between the one k-point and a mesh by 12% of the larger.", "HSE06": -117.0, "DD-PBE0": -111.0, "r²SCAN": -126.0, "PBEsol": -101.0}, {"member": "Si_C, S = 1/2", "note": "on the hexagonal site of C and the quasi-cubic site of C; never the lowest charge. In PBEsol this coupling differs between the one k-point and a mesh by 20% of the larger.", "HSE06": -142.0, "DD-PBE0": -131.0, "r²SCAN": -152.0, "PBEsol": -106.0}, {"member": "Ti_Si, S = 1/2", "note": "on the hexagonal site of C and the quasi-cubic site of Si; the PAW file's error in its metal's a is large. In PBEsol this coupling differs between the one k-point and a mesh by 17% of the larger.", "HSE06": -42.9, "DD-PBE0": -45.1, "r²SCAN": -47.3, "PBEsol": -38.7}, {"member": "v_C, S = 1/2", "note": "on the hexagonal site of C and the quasi-cubic site of C", "HSE06": -279.0, "DD-PBE0": -266.0, "r²SCAN": -294.0, "PBEsol": -243.0}, {"member": "v_Si, S = 3/2", "note": "on the hexagonal site of C and the quasi-cubic site of Si; another state is lower. In PBEsol this coupling differs between the one k-point and a mesh by 14% of the larger.", "HSE06": 11.8, "DD-PBE0": 10.8, "r²SCAN": 11.8, "PBEsol": 9.21}], "agreement": {"margin": 1.0, "all methods": {"on_each_member's_sign": {"agree": 10, "disagree": 0}, "on_each_pair's_order": {"agree": 45, "disagree": 0}}, "DD-PBE0 against HSE06": {"on_each_member's_sign": {"agree": 10, "disagree": 0}, "on_each_pair's_order": {"agree": 45, "disagree": 0}, "mean_difference": 7.66, "mean_absolute_difference_as_percent_of_the_mean_size": 5.3, "mean_absolute_difference_in_changes_between_members_as_percent_of_their_mean_size": 5.5}, "r²SCAN against HSE06": {"on_each_member's_sign": {"agree": 10, "disagree": 0}, "on_each_pair's_order": {"agree": 45, "disagree": 0}, "mean_difference": -8.79, "mean_absolute_difference_as_percent_of_the_mean_size": 4.7, "mean_absolute_difference_in_changes_between_members_as_percent_of_their_mean_size": 4.2}, "PBEsol against HSE06": {"on_each_member's_sign": {"agree": 10, "disagree": 0}, "on_each_pair's_order": {"agree": 45, "disagree": 0}, "mean_difference": 26.0, "mean_absolute_difference_as_percent_of_the_mean_size": 16.8, "mean_absolute_difference_in_changes_between_members_as_percent_of_their_mean_size": 17.9}}}]}